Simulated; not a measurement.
{"formula": "CaAu2S2", "space_group": "I4_1/amd", "property": "band gap", "method": {"name": "HSE06, without phonons or spin–orbit coupling, but for the values that name the coupling", "program": "dft", "known_error": "In our tests on 150 semiconductors to which it gave 1 to 4 eV, HSE06 missed the measured gap by 0.3 eV on average, and was up to about 1 eV too narrow in ionic ones."}, "notes": ["The change that spin–orbit coupling makes to the gap is from HSE06 made self-consistent with it.", "In our tests on 16 gaps under 4 eV, HSE06 with the coupling was 0.2 eV narrower than measured on average, and it can be 1 eV narrower in an ionic crystal."], "structure": {"origin_choice": 2, "cell": {"a": 6.012, "c": 12.358}, "sites": [["Ca", "4a", 0, 0.75, 0.125], ["Au", "8d", 0, 0, 0.5], ["S", "8e", 0, 0.25, 0.1069]], "relaxed_in": "r²SCAN", "starting_structure": "a guess, made by putting other elements into another crystal's structure, and relaxing or resizing it with learned potentials"}, "values": {"band_gap_eV": 2.08, "gap_type": "direct", "valence_top_at": "Γ", "conduction_bottom_at": "Γ", "least_direct_gap_eV": 2.08, "band_gap_with_spin_orbit_eV": 1.8, "least_direct_gap_with_spin_orbit_eV": 1.8}, "ground_state": {"method": "r²SCAN", "program": "dft", "energy_above_hull_meV_per_atom": 82, "band_gap_eV": 1.72, "band_gap_with_spin_orbit_eV": 1.42, "magnetic_order": "none"}, "run_times": {"this_property": ["HSE06 single point with band energies (10 atoms, 75 k-points, bands at 3 k-points): 19 s on 16 vCPUs (AMD EPYC).", "HSE06 single point (10 atoms, 16 k-points): 6 s on 16 vCPUs (AMD EPYC).", "HSE06+SOC single point (10 atoms, 16 k-points): 32 s on 16 vCPUs (AMD EPYC).", "Together these used 15 vCPU-minutes."]}}